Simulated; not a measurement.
{"series": "Competing phases: a (hkl) superlattice of perovskite SrTiO₃ and SrZrO₃, with 1 and 1 planes of cations in turn, stress-free", "what_changes": "the layers' plane", "about": "These values are gathered from the members' own records, and the series may have further members that aren't given here. A pair of members is compared in the methods that have both. The methods disagree on it if two put it in opposite orders, each by more than any stated margin, and it's otherwise too close to tell if one is within that margin. Signs are counted likewise. A percentage is null where the mean size is within the margin. Agreement between methods doesn't show that they're right.", "quantities": [{"quantity": "its energy over the compounds into which it could split, in meV per formula unit", "methods_and_checks": ["DFT in VASP at 0 K, in small ordered cells, from structures that the learned potential PET-MAD proposed. Each functional has its own relaxations, but for HSE06, which is on the r²SCAN+rVV10 structures. For such cells it has no check against measurements."], "members": [{"member": "(001)", "r²SCAN+rVV10": 72.3, "PBEsol": 67.3, "LDA": 78.4, "HSE06": 70.2}, {"member": "(110)", "r²SCAN+rVV10": 99.4, "PBEsol": 89.2, "LDA": 110.4, "HSE06": 83.8}, {"member": "(111)", "r²SCAN+rVV10": 66.0, "PBEsol": 63.7, "LDA": 70.1, "HSE06": 60.9}], "agreement": {"margin": 1.5, "all methods": {"on_each_member's_sign": {"agree": 3, "disagree": 0}, "on_each_pair's_order": {"agree": 3, "disagree": 0}}, "PBEsol against r²SCAN+rVV10": {"on_each_member's_sign": {"agree": 3, "disagree": 0}, "on_each_pair's_order": {"agree": 3, "disagree": 0}, "mean_difference": -5.83, "mean_absolute_difference_as_percent_of_the_mean_size": 7.4, "mean_absolute_difference_in_changes_between_members_as_percent_of_their_mean_size": 23.7}, "LDA against r²SCAN+rVV10": {"on_each_member's_sign": {"agree": 3, "disagree": 0}, "on_each_pair's_order": {"agree": 3, "disagree": 0}, "mean_difference": 7.07, "mean_absolute_difference_as_percent_of_the_mean_size": 8.9, "mean_absolute_difference_in_changes_between_members_as_percent_of_their_mean_size": 20.7}, "HSE06 against r²SCAN+rVV10": {"on_each_member's_sign": {"agree": 3, "disagree": 0}, "on_each_pair's_order": {"agree": 3, "disagree": 0}, "mean_difference": -7.6, "mean_absolute_difference_as_percent_of_the_mean_size": 9.6, "mean_absolute_difference_in_changes_between_members_as_percent_of_their_mean_size": 40.4}}}]}